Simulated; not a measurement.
{"formula": "AuIn5Te8", "space_group": "C2", "property": "Pockels effect", "method": {"name": "r²SCAN perturbation theory for χ⁽²⁾, the Raman tensors and the Born charges, and r²SCAN+rVV10 finite displacements for the vibrations at Γ, in a clamped cell at 0 K and at low optical frequency", "program": "The DFT code, with our own scripts for combining those by Veithen, Gonze and Ghosez's formula", "known_error": "The error of these figures isn't known, since our tests against measurement counted no such run."}, "notes": ["If spin–orbit coupling, which this response leaves out, makes the real gap narrower than r²SCAN's is without it, the electrons' response is probably larger, and if it closes or inverts the gap these values don't hold.", "The remaining notes are on the crystal's structure and ground state.", "The ground state's two gaps alone don't show whether spin–orbit coupling has inverted the bands.", "Without spin–orbit coupling, a narrow gap in r²SCAN+rVV10 of a compound of Sb, Te, Hg or Tl can be too wide as well as too narrow.", "With spin–orbit coupling a gap in r²SCAN+rVV10 is usually too narrow, unless the bands are inverted, so it needn't be nearer the real one than the gap without."], "caution": "Some of these results are doubtful; see the notes after them.", "values": {"largest_r_pm_per_V": null, "largest_n3r_pm_per_V": null, "largest_n3r_over_the_permittivity_along_the_field_pm_per_V": null}, "structure": {"cell": {"a": 8.832, "b": 12.441, "c": 8.834, "beta": 90.15}, "sites": [["Au", "2a", 0, 0, 0], ["In", "2a", 0, 0.485, 0], ["In", "2b", 0, 0.0086, 0.5], ["In", "2b", 0, 0.4952, 0.5], ["In", "4c", 0.2367, 0.2466, 0.2431], ["Te", "4c", 0.0194, 0.6331, 0.2474], ["Te", "4c", 0.034, 0.1334, 0.7575], ["Te", "4c", 0.2396, 0.8619, 0.0261], ["Te", "4c", 0.2453, 0.8603, 0.4751]], "relaxed_in": "r²SCAN+rVV10", "starting_structure": "a guess, made by putting other elements into another crystal's structure, and relaxing or resizing it with learned potentials"}, "ground_state": {"method": "r²SCAN+rVV10", "program": "dft", "energy_above_hull_meV_per_atom": 0, "magnetic_order": "none"}, "notes_on_the_results": {"notes": ["This run failed a check, so its figures are only in these notes, as calculated, and aren't given as values. In r²SCAN+rVV10 the least direct gap is only 0.37 eV, under our limit of 0.7 eV, below which a response of third order depends strongly on the gap, and may not be converged.", "The electrons' response keeps r²SCAN's own gap, which is about 0.4 eV on its k-mesh, though a mesh can miss the band edges. The cell is clamped, as above its acoustic resonances, so the part that a piezoelectric strain adds is left out.", "r in pm/V, with its electrons' and its ions' parts in brackets, and x, y and z along a, b and c: r₄₃ = −7.08 (−6.27, −0.81), r₃₂ = −6.58 (−6.16, −0.42), r₆₁ = +5.64 (+4.93, +0.71), r₁₂ = +4.88 (+4.71, +0.18), r₄₁ = −1.24 (−0.92, −0.32), r₆₃ = −1.09 (−0.81, −0.28), and the other independent entries are smaller.", "The largest coefficient for any polarisation of the light and direction of the field is 8.11 pm/V, for light polarised at θ = 37° from z and φ = 85° from x, and a field at θ = 32° from z and φ = 79° from x. The clamped permittivity along that field is 13.5.", "Of that coefficient, taken as positive, the electrons give +7.25 pm/V and the ions +0.86. The ions' largest parts come from the vibrations at 178 cm⁻¹ (−0.34 pm/V, with its kinetic energy 58% on In and 42% on Te) and 120 cm⁻¹ (+0.33 pm/V, with 82% on Te and 11% on In).", "The electrons' refractive index n at low frequency is 3.194 for light polarised along b; 3.219 at θ = 12° from z and φ = 180° from x; 3.274 at θ = 78° from z and φ = 0° from x (x lies along a, and z is normal to a and b). A field E changes the refractive index n by −n³rE/2.", "The product n³r reaches 269 pm/V, for about the same light and field as r.", "The ratio of n³r to the clamped permittivity along the field reaches 19.8 pm/V, for about the same light and field as r."]}, "run_times": {"this_property": ["r²SCAN DFPT Raman tensors and χ⁽²⁾ with their ground state (14 atoms, 3×3×3 k-mesh, 180-point k-mesh for the density and further k-points of its own for the field's response): 1.7 h on 16 vCPUs (AMD EPYC).", "r²SCAN+rVV10 finite-difference Γ-point phonons with their ground state (14 atoms, 72 k-points): 21 min on 16 vCPUs (Intel Xeon).", "r²SCAN DFPT permittivity and Born charges with their ground state (14 atoms, 72 k-points, further k-points of its own for the field's response): 7.0 min on 16 vCPUs (Intel Xeon).", "Together these used 34 vCPU-hours."]}}